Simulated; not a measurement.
{"series": "H at the Σ3 (112)[1-10] symmetric tilt boundary of fcc metals", "what_changes": "the host", "about": "These values are gathered from the members' own records, and the series may have further members that aren't given here. A pair of members is compared in the methods that have both. The methods disagree on it if two put it in opposite orders, each by more than any stated margin, and it's otherwise too close to tell if one is within that margin. Signs are counted likewise. A percentage is null where the mean size is within the margin. Agreement between methods doesn't show that they're right.", "quantities": [{"quantity": "segregation energy, in eV: the guest's lowest form at the boundary less its lowest in the bulk, so negative where it's bound", "methods_and_checks": ["r²SCAN relaxations, from a learned potential's search, with the other methods as single points on those structures, scaled to their own lattices. They're at 0 K, with one guest in a small periodic cell. In our tests on 14 cases in metals, twice the area moved the lowest segregation energy by 0.04 eV on average (6% of the mean size, and at most 0.20 eV), and the change in the work of separation by 0.05 eV on average (5% of the mean size, and at most 0.39 eV). Harder searches on other potentials found a form over 0.05 eV lower, in the bulk or at the boundary, in none of 40 random cases, and on the faces in 1 of 40. This sort missed its lab check, of segregation energies in metals. Differences between guests' enthalpies in one metal were off by 0.43 eV, or 139% of their measured size. The median of three of our higher-energy boundaries stood for a polycrystal. Ours is the lowest site's energy at 0 K, while a measurement is made hot, and averages over many sites."], "members": [{"member": "Al", "r²SCAN": -0.34, "PBEsol": -0.25, "RPBE": -0.26}, {"member": "Cu", "r²SCAN": -0.07, "PBEsol": -0.06, "RPBE": -0.05}, {"member": "Rh", "r²SCAN": -0.29, "PBEsol": -0.25, "RPBE": -0.22}, {"member": "Ir", "r²SCAN": -0.71, "PBEsol": -0.63, "RPBE": -0.62}], "agreement": {"margin": 0.05, "all methods": {"on_each_member's_sign": {"agree": 3, "disagree": 0, "too_close_to_tell": 1}, "on_each_pair's_order": {"agree": 5, "disagree": 0, "too_close_to_tell": 1}}, "PBEsol against r²SCAN": {"on_each_member's_sign": {"agree": 4, "disagree": 0}, "on_each_pair's_order": {"agree": 5, "disagree": 0, "too_close_to_tell": 1}, "mean_difference": 0.055, "mean_absolute_difference_as_percent_of_the_mean_size": 15.6, "mean_absolute_difference_in_changes_between_members_as_percent_of_their_mean_size": 14.2}, "RPBE against r²SCAN": {"on_each_member's_sign": {"agree": 3, "disagree": 0, "too_close_to_tell": 1}, "on_each_pair's_order": {"agree": 5, "disagree": 0, "too_close_to_tell": 1}, "mean_difference": 0.065, "mean_absolute_difference_as_percent_of_the_mean_size": 18.4, "mean_absolute_difference_in_changes_between_members_as_percent_of_their_mean_size": 11.2}}}, {"quantity": "change in the ideal work of separation, in eV for each guest, when the boundary is parted into two free faces, with the guest in its lowest form on or just under either face", "methods_and_checks": ["r²SCAN relaxations, from a learned potential's search, with the other methods as single points on those structures, scaled to their own lattices. They're at 0 K, with one guest in a small periodic cell. In our tests on 14 cases in metals, twice the area moved the lowest segregation energy by 0.04 eV on average (6% of the mean size, and at most 0.20 eV), and the change in the work of separation by 0.05 eV on average (5% of the mean size, and at most 0.39 eV). Harder searches on other potentials found a form over 0.05 eV lower, in the bulk or at the boundary, in none of 40 random cases, and on the faces in 1 of 40. This sort passed its lab check, of the sign of a guest's effect on cohesion in metals. Most of those measurements are loose, and the size of the change is unchecked."], "members": [{"member": "Al", "r²SCAN": -0.48, "PBEsol": -0.42, "RPBE": -0.48}, {"member": "Cu", "r²SCAN": -0.74, "PBEsol": -0.65, "RPBE": -0.63}, {"member": "Rh", "r²SCAN": -0.62, "PBEsol": -0.57, "RPBE": -0.57}, {"member": "Ir", "r²SCAN": -1.2, "PBEsol": -1.13, "RPBE": -1.12}], "agreement": {"margin": 0.05, "all methods": {"on_each_member's_sign": {"agree": 4, "disagree": 0}, "on_each_pair's_order": {"agree": 6, "disagree": 0}}, "PBEsol against r²SCAN": {"on_each_member's_sign": {"agree": 4, "disagree": 0}, "on_each_pair's_order": {"agree": 6, "disagree": 0}, "mean_difference": 0.0675, "mean_absolute_difference_as_percent_of_the_mean_size": 8.9, "mean_absolute_difference_in_changes_between_members_as_percent_of_their_mean_size": 5.7}, "RPBE against r²SCAN": {"on_each_member's_sign": {"agree": 4, "disagree": 0}, "on_each_pair's_order": {"agree": 6, "disagree": 0}, "mean_difference": 0.06, "mean_absolute_difference_as_percent_of_the_mean_size": 7.9, "mean_absolute_difference_in_changes_between_members_as_percent_of_their_mean_size": 15.8}}}]}